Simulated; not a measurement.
{"material": "P-3m1 Ba₅Ta₄O₁₅(0001) on Fm-3m Ar(111)", "family": "junctions of semiconductors and insulators", "design": {"substrate": "Ar", "film": "Ba5Ta4O15", "fit": 1}, "method": "One abrupt interface between two stoichiometric slabs in vacuum, at 0 K, with the film strained to the substrate. Indices are on the axes of each space group's standard setting. Each crystal was relaxed beforehand in r²SCAN+rVV10 in VASP. The learned potential PET-MAD ranked its faces and endings, and with D3 chose the arrangement, and but for magnetic metals and some other magnets set the film's thinning and inner displacements and each slab's far face, which DFT holds as they are. r²SCAN+rVV10 in our DFT code (PAW, 480 eV, dipole correction) relaxed up to 6 Å on each side of the interface, and the same atoms of each slab alone, for up to three pairs of endings. The values are those of the pair with the highest work of separation less the cost of its two cuts, which is the potential's less what the bare slabs gain in DFT. Band edges are those of the unstrained bulk crystals in HSE06, plus any spin–orbit shift from r²SCAN in VASP, lined up by the atoms' potentials in each slab's middle, and followed to the interface along any field there.", "check_against_measurements": {"summary": "The valence offsets were compared with published measurements on 103 pairs, whatever face was measured, and the conduction offsets on 40, many of them derived from measured gaps. They were 0.91 and 0.93 eV off (root mean square). Half of the valence offsets were within 0.38 eV, but 19 missed by over 1 eV, and the worst by 3.9 eV. Sorted afterwards, those with a face that is said to be made neutral by a partly filled plane, or with a warning of a field, did no better than predicting no change, and those with a gap of over 6 eV were about 1.2 eV off. The work and the dipole are unchecked. About a fifth of the library was added after this comparison: most of its magnets, ordered alloys and semimetals, every crystal of over 24 atoms, and those with Pr, Nd or a noble gas.", "properties": {"valence offset": {"bar": "missed, with a mean error in a change of 0.92 eV, against a bar of 0.35 and 1.76 for predicting no change", "least_change_taken_as_resolved": "0.95 eV"}, "conduction offset": {"bar": "missed, with a mean error in a change of 0.70 eV, against a bar of 0.35 and 1.42 for predicting no change", "least_change_taken_as_resolved": "0.95 eV"}}}, "known_limit": "Our DFT code often warns that a k-mesh, which is shifted off Γ, lacks the crystal's symmetry. For 107 bulk crystals with that warning, the HSE06 gaps were within 0.1 eV of VASP's. Its effect on the slabs is untested.", "warnings": ["Nothing tests how far the two crystals would react in time, or whether this interface could be grown. Other faces, endings or oxygen contents can give very different values."], "substrate": {"formula": "Ar", "space_group": "Fm-3m", "lattice_lengths_A": [5.176, 5.176, 5.176], "face": "(111)", "cells_in_the_ending": 1, "outer_planes_before_relaxing": "Ar, Ar at 3.0 Å", "hse06_gap_eV": 10.41, "r2scan_rvv10_gap_without_spin_orbit_coupling_eV": 9.53, "spin_orbit_coupling_included": false, "bare_ionisation_energy_eV": 10.9, "bare_electron_affinity_eV": 0.49}, "film": {"formula": "Ba5Ta4O15", "space_group": "P-3m1", "lattice_lengths_A": [5.779, 5.779, 11.782], "face": "(0001)", "cells_in_the_ending": 1, "outer_planes_before_relaxing": "Ba, O₃ at 0.5 Å, Ta at 1.4 Å, BaO₃ at 2.8 Å", "on_the_relaxed_bare_face": "each element's outermost atom lies at a depth of 0.0 Å for Ba, 0.4 Å for O and 1.3 Å for Ta", "note": "The lattice lengths are the unstrained crystal's, and the bare levels the strained film's.", "hse06_gap_eV": 4.35, "r2scan_rvv10_gap_without_spin_orbit_coupling_eV": 3.53, "spin_orbit_coupling_included": true, "bare_ionisation_energy_eV": 5.25, "bare_electron_affinity_eV": 0.9}, "fit": "3 cells of Ba₅Ta₄O₁₅(0001) on 7 of Ar(111), with [1-100] along [2-31], in 81.2 Å² and 193 atoms; the film is strained by −3.2% and −3.2% in the plane and +3.0% along its normal", "values": {"valence_offset_eV": 5.77, "conduction_offset_eV": -0.29, "work_of_separation_J_per_m2": 0.16, "shortest_distance_across_A": 3.28, "interface_dipole_eV": 0.12, "alignment": "straddling (type I), with the lower conduction edge in Ba₅Ta₄O₁₅ and the higher valence edge in Ba₅Ta₄O₁₅"}, "standard_errors": {}, "definitions": {"valence_offset_eV": "The film's valence edge less the substrate's.", "conduction_offset_eV": "The film's conduction edge less the substrate's.", "work_of_separation_J_per_m2": "The energy to part the interface into two relaxed slabs, with the film still strained.", "shortest_distance_across_A": "The shortest distance between an atom of the substrate and one of the film.", "interface_dipole_eV": "How far joining raises the film's levels against the substrate's, from where a common vacuum level puts them."}, "search": ["the learned potential PET-MAD, with D3's dispersion, relaxed 32 placings, and has a work of separation of 0.10 J/m² for this one", "Ba₅Ta₄O₁₅ ends, before relaxing and in one cell of its face, in Ba, O₃ at 0.5 Å, Ta at 1.4 Å, BaO₃ at 2.8 Å"], "other_endings": [], "bonding": "shortest distance across 3.28 Å (O–Ar, the film's atom first); contacts within 1.17 times their covalent radii and 0.7 Å of both atoms' shortest: Ba–Ar 6.2 per nm² at 3.61–3.74 Å", "structure": {"cell_A": [[-1.83, 9.51, 0.0], [-7.321, -6.34, 0.0], [0.0, 0.0, 57.6]], "symbols": "Ar Ar Ar Ar Ar Ar Ar Ar Ar Ar Ar Ar Ar Ar Ar Ar Ar Ar Ar Ar Ar Ar Ar Ar Ar Ar Ar Ar Ar Ar Ar Ar Ar Ar Ar Ar Ar Ar Ar Ar Ar Ar Ar Ar Ar Ar Ar Ar Ar Ba O O O Ta Ba O O O Ta Ba O O O Ta O O O Ba Ta O O O Ba Ba O O O Ta Ba O O O Ta Ba O O O Ta O O O Ba Ta O O O Ba Ba O O O Ta Ba O O O Ta Ba O O O Ta O O O Ba Ta O O O Ba Ba O O O Ta Ba O O O Ta Ba O O O Ta O O O Ba Ta O O O Ba Ba O O O Ta Ba O O O Ta Ba O O O Ta O O O Ba Ta O O O Ba Ba O O O Ta Ba O O O Ta Ba O O O Ta O O O Ba Ta O O O Ba", "substrate_atoms": 49, "positions_from_the_learned_potential_A": [[-5.52, -3.18, 6.63], [-3.7, -2.13, 9.72], [-5.49, -1.06, 12.86], [-5.49, -3.17, 15.85], [-3.66, -2.11, 18.84], [-5.54, -0.94, 21.87], [-5.34, -3.01, 24.92], [-7.35, -0.01, 6.63], [-5.53, 1.04, 9.72], [-7.32, 2.11, 12.86], [-7.32, 0.0, 15.85], [-5.49, 1.06, 18.84], [-7.22, 2.19, 22.0], [-7.26, 0.3, 25.6], [-3.69, -0.01, 6.63], [-1.87, 1.04, 9.72], [-3.66, 2.11, 12.86], [-3.66, 0.0, 15.85], [-1.83, 1.06, 18.84], [-3.53, 2.31, 21.88], [-3.59, 0.16, 24.71], [-5.52, 3.16, 6.63], [-3.7, 4.21, 9.72], [-5.49, 5.28, 12.86], [-5.49, 3.17, 15.85], [-3.66, 4.23, 18.84], [-5.41, 5.43, 21.98], [-5.44, 3.28, 24.94], [-0.03, -0.01, 6.63], [-7.36, 4.21, 9.72], [-7.32, -4.23, 12.86], [0.0, 0.0, 15.85], [-7.32, 4.23, 18.84], [-7.29, -4.13, 21.93], [-7.28, -6.13, 24.92], [-1.86, 3.16, 6.63], [-7.36, -2.13, 9.72], [-1.83, 5.28, 12.86], [-1.83, 3.17, 15.85], [-7.32, -2.11, 18.84], [-1.76, 5.42, 22.67], [-1.6, 3.31, 25.58], [-3.69, 6.33, 6.63], [-1.87, 7.38, 9.72], [-1.83, -1.06, 12.86], [-3.66, 6.34, 15.85], [-1.83, 7.4, 18.84], [-1.76, -1.02, 21.87], [-3.69, 6.43, 25.62], [-6.61, 1.26, 50.97], [-3.66, 1.82, 50.47], [-5.77, 3.72, 50.47], [-3.07, 4.6, 50.47], [-7.22, 4.44, 49.59], [-4.16, 3.38, 48.39], [-6.95, 2.84, 48.09], [-5.07, 0.78, 48.09], [-7.79, 0.18, 48.1], [-6.6, 1.27, 47.04], [-7.21, 4.44, 45.78], [-8.13, 1.8, 45.78], [-5.38, 2.32, 45.78], [-6.3, -0.32, 45.78], [-4.16, 3.38, 44.53], [-3.85, 1.79, 43.48], [-5.69, 3.91, 43.48], [-2.94, 4.44, 43.48], [-6.6, 1.27, 43.22], [-7.21, 4.44, 42.0], [-6.99, 2.84, 41.11], [-5.04, 0.82, 41.1], [-7.77, 0.14, 41.11], [-4.16, 3.38, 40.51], [-6.6, 1.27, 38.92], [-3.76, 1.81, 38.32], [-5.72, 3.82, 38.32], [-3.0, 4.51, 38.32], [-7.21, 4.44, 37.42], [-4.16, 3.38, 36.21], [-6.91, 2.85, 35.95], [-5.07, 0.74, 35.95], [-7.82, 0.21, 35.95], [-6.6, 1.27, 34.89], [-7.21, 4.44, 33.64], [-8.13, 1.8, 33.64], [-5.38, 2.32, 33.64], [-6.3, -0.32, 33.64], [-4.16, 3.38, 32.38], [-3.81, 1.8, 31.33], [-5.7, 3.86, 31.33], [-2.97, 4.47, 31.34], [-6.6, 1.27, 31.02], [-7.21, 4.44, 29.83], [-7.12, 2.83, 28.95], [-5.0, 0.94, 28.95], [-7.7, 0.04, 28.96], [-4.16, 3.38, 28.42], [-1.12, 2.32, 50.97], [-5.49, -3.46, 50.47], [-7.6, -1.56, 50.47], [-4.9, -0.68, 50.47], [-1.73, 5.49, 49.59], [-6.0, -1.9, 48.39], [-1.46, 3.9, 48.09], [-6.9, -4.51, 48.09], [-2.3, 1.24, 48.1], [-1.11, 2.32, 47.04], [-1.72, 5.49, 45.78], [-2.64, 2.85, 45.78], [-7.21, -2.96, 45.78], [-0.8, 0.74, 45.78], [-5.99, -1.9, 44.53], [-5.68, -3.49, 43.48], [-7.52, -1.38, 43.48], [-4.77, -0.84, 43.48], [-1.11, 2.32, 43.22], [-1.72, 5.49, 42.0], [-1.5, 3.9, 41.11], [-6.87, -4.47, 41.1], [-2.28, 1.2, 41.11], [-5.99, -1.9, 40.51], [-1.11, 2.32, 38.92], [-5.59, -3.48, 38.32], [-7.55, -1.46, 38.32], [-4.83, -0.77, 38.32], [-1.72, 5.49, 37.42], [-5.99, -1.9, 36.21], [-1.42, 3.91, 35.95], [-6.9, -4.54, 35.95], [-2.33, 1.26, 35.95], [-1.11, 2.32, 34.89], [-1.72, 5.49, 33.64], [-2.64, 2.85, 33.64], [-7.21, -2.96, 33.64], [-0.8, 0.74, 33.64], [-5.99, -1.9, 32.38], [-5.64, -3.48, 31.33], [-7.54, -1.42, 31.34], [-4.8, -0.81, 31.33], [-1.11, 2.32, 31.02], [-1.72, 5.49, 29.84], [-1.63, 3.89, 28.96], [-6.82, -4.35, 28.95], [-2.21, 1.1, 28.94], [-6.0, -1.91, 28.42], [-4.78, 6.55, 50.97], [-1.83, 7.11, 50.47], [-2.11, -0.51, 50.47], [-8.56, 3.54, 50.47], [-3.56, 0.21, 49.59], [-2.33, 8.66, 48.39], [-3.29, -1.38, 48.09], [-3.24, 6.06, 48.09], [-5.96, 5.46, 48.1], [-4.77, 6.55, 47.04], [-3.55, 0.21, 45.78], [-4.47, -2.43, 45.78], [-3.55, 7.6, 45.78], [-4.47, 4.96, 45.78], [-2.33, 8.66, 44.53], [-2.02, 7.08, 43.48], [-2.03, -0.32, 43.48], [-8.43, 3.38, 43.48], [-4.77, 6.55, 43.22], [-3.55, 0.21, 42.0], [-3.33, -1.39, 41.11], [-3.21, 6.1, 41.1], [-5.94, 5.42, 41.11], [-2.33, 8.66, 40.51], [-4.77, 6.55, 38.92], [-1.93, 7.09, 38.32], [-2.06, -0.41, 38.32], [-8.49, 3.46, 38.32], [-3.55, 0.21, 37.42], [-2.33, 8.66, 36.21], [-3.25, -1.37, 35.95], [-3.24, 6.02, 35.95], [-5.99, 5.49, 35.95], [-4.77, 6.55, 34.89], [-3.55, 0.21, 33.64], [-4.47, -2.43, 33.64], [-3.55, 7.6, 33.64], [-4.47, 4.96, 33.64], [-2.33, 8.66, 32.38], [-1.98, 7.08, 31.34], [-2.04, -0.36, 31.33], [-8.46, 3.41, 31.33], [-4.77, 6.55, 31.02], [-3.56, 0.21, 29.82], [-3.47, -1.4, 28.94], [-3.16, 6.22, 28.96], [-5.86, 5.32, 28.95], [-2.32, 8.66, 28.43]], "relaxed_positions_A": [[-5.52, -3.18, 6.63], [-3.7, -2.13, 9.72], [-5.49, -1.06, 12.86], [-5.49, -3.17, 15.85], [-3.66, -2.11, 18.84], [-5.47, -0.95, 21.93], [-5.43, -3.02, 25.04], [-7.35, -0.01, 6.63], [-5.53, 1.04, 9.72], [-7.32, 2.11, 12.86], [-7.32, 0.0, 15.85], [-5.49, 1.06, 18.84], [-7.26, 2.2, 21.98], [-7.21, 0.24, 25.64], [-3.69, -0.01, 6.63], [-1.87, 1.04, 9.72], [-3.66, 2.11, 12.86], [-3.66, 0.0, 15.85], [-1.83, 1.06, 18.84], [-3.58, 2.24, 21.93], [-3.6, 0.15, 24.97], [-5.52, 3.16, 6.63], [-3.7, 4.21, 9.72], [-5.49, 5.28, 12.86], [-5.49, 3.17, 15.85], [-3.66, 4.23, 18.84], [-5.43, 5.4, 21.97], [-5.41, 3.33, 25.05], [-0.03, -0.01, 6.63], [-7.36, 4.21, 9.72], [-7.32, -4.23, 12.86], [0.0, 0.0, 15.85], [-7.32, 4.23, 18.84], [-7.28, -4.13, 21.96], [-7.25, -6.2, 25.03], [-1.86, 3.16, 6.63], [-7.36, -2.13, 9.72], [-1.83, 5.28, 12.86], [-1.83, 3.17, 15.85], [-7.32, -2.11, 18.84], [-1.78, 5.39, 22.58], [-1.71, 3.25, 25.65], [-3.69, 6.33, 6.63], [-1.87, 7.38, 9.72], [-1.83, -1.06, 12.86], [-3.66, 6.34, 15.85], [-1.83, 7.4, 18.84], [-1.77, -0.99, 21.93], [-3.68, 6.49, 25.67], [-6.61, 1.27, 50.89], [-3.66, 1.82, 50.39], [-5.77, 3.72, 50.39], [-3.07, 4.6, 50.4], [-7.21, 4.44, 49.51], [-4.16, 3.38, 48.31], [-6.95, 2.84, 48.02], [-5.06, 0.78, 48.02], [-7.79, 0.18, 48.02], [-6.6, 1.27, 46.97], [-7.21, 4.44, 45.71], [-8.13, 1.8, 45.71], [-5.38, 2.32, 45.71], [-6.29, -0.32, 45.71], [-4.16, 3.38, 44.46], [-3.85, 1.79, 43.4], [-5.69, 3.91, 43.4], [-2.94, 4.44, 43.4], [-6.6, 1.27, 43.14], [-7.21, 4.44, 41.93], [-6.99, 2.84, 41.03], [-5.04, 0.82, 41.03], [-7.77, 0.14, 41.03], [-4.16, 3.38, 40.43], [-6.6, 1.27, 38.84], [-3.76, 1.81, 38.25], [-5.72, 3.82, 38.24], [-3.0, 4.51, 38.25], [-7.21, 4.44, 37.35], [-4.16, 3.38, 36.13], [-6.91, 2.85, 35.87], [-5.07, 0.74, 35.87], [-7.82, 0.21, 35.87], [-6.6, 1.27, 34.82], [-7.21, 4.44, 33.57], [-8.13, 1.8, 33.57], [-5.38, 2.32, 33.57], [-6.29, -0.32, 33.57], [-4.16, 3.38, 32.32], [-3.83, 1.8, 31.26], [-5.69, 3.88, 31.25], [-2.96, 4.46, 31.26], [-6.6, 1.27, 30.97], [-7.21, 4.44, 29.76], [-7.05, 2.83, 28.87], [-5.02, 0.88, 28.88], [-7.73, 0.1, 28.89], [-4.16, 3.38, 28.45], [-1.12, 2.32, 50.89], [-5.49, -3.46, 50.39], [-7.6, -1.56, 50.39], [-4.9, -0.68, 50.4], [-1.72, 5.5, 49.51], [-5.99, -1.9, 48.31], [-1.45, 3.9, 48.02], [-6.89, -4.5, 48.02], [-2.3, 1.24, 48.02], [-1.11, 2.33, 46.97], [-1.72, 5.5, 45.71], [-2.64, 2.85, 45.71], [-7.21, -2.96, 45.71], [-0.8, 0.74, 45.71], [-5.99, -1.9, 44.46], [-5.68, -3.49, 43.4], [-7.52, -1.37, 43.4], [-4.77, -0.84, 43.4], [-1.11, 2.33, 43.14], [-1.72, 5.5, 41.93], [-1.5, 3.9, 41.03], [-6.87, -4.46, 41.03], [-2.28, 1.2, 41.03], [-5.99, -1.9, 40.43], [-1.11, 2.33, 38.84], [-5.59, -3.47, 38.25], [-7.55, -1.46, 38.24], [-4.83, -0.77, 38.25], [-1.72, 5.5, 37.35], [-5.99, -1.9, 36.13], [-1.42, 3.91, 35.87], [-6.9, -4.54, 35.87], [-2.33, 1.26, 35.87], [-1.11, 2.32, 34.82], [-1.72, 5.5, 33.57], [-2.64, 2.85, 33.57], [-7.21, -2.96, 33.57], [-0.8, 0.74, 33.57], [-5.99, -1.9, 32.32], [-5.66, -3.48, 31.25], [-7.53, -1.4, 31.26], [-4.79, -0.83, 31.25], [-1.11, 2.32, 30.97], [-1.72, 5.49, 29.77], [-1.56, 3.89, 28.89], [-6.85, -4.4, 28.87], [-2.24, 1.15, 28.88], [-5.99, -1.9, 28.45], [-4.78, 6.55, 50.89], [-1.83, 7.11, 50.39], [-2.11, -0.5, 50.39], [-8.56, 3.54, 50.4], [-3.55, 0.21, 49.51], [-2.33, 8.66, 48.31], [-3.29, -1.38, 48.02], [-3.23, 6.06, 48.02], [-5.96, 5.46, 48.02], [-4.77, 6.55, 46.97], [-3.55, 0.21, 45.71], [-4.47, -2.43, 45.71], [-3.55, 7.61, 45.71], [-4.46, 4.97, 45.71], [-2.33, 8.66, 44.46], [-2.02, 7.08, 43.4], [-2.03, -0.32, 43.4], [-8.43, 3.38, 43.4], [-4.77, 6.55, 43.14], [-3.55, 0.21, 41.93], [-3.33, -1.39, 41.03], [-3.21, 6.1, 41.03], [-5.94, 5.43, 41.03], [-2.33, 8.67, 40.43], [-4.77, 6.55, 38.84], [-1.93, 7.09, 38.25], [-2.06, -0.4, 38.24], [-8.49, 3.46, 38.25], [-3.55, 0.21, 37.35], [-2.33, 8.66, 36.13], [-3.25, -1.37, 35.87], [-3.24, 6.02, 35.87], [-5.99, 5.49, 35.87], [-4.77, 6.55, 34.82], [-3.55, 0.21, 33.57], [-4.47, -2.43, 33.57], [-3.55, 7.61, 33.57], [-4.46, 4.97, 33.57], [-2.33, 8.67, 32.32], [-2.0, 7.09, 31.26], [-2.03, -0.35, 31.26], [-8.45, 3.4, 31.25], [-4.77, 6.55, 30.97], [-3.55, 0.21, 29.76], [-3.4, -1.39, 28.88], [-3.19, 6.16, 28.89], [-5.9, 5.38, 28.87], [-2.33, 8.66, 28.45]], "largest_force_eV_per_A": 0.074}, "notes_on_the_results": {"warnings": ["In the slab of Ba₅Ta₄O₁₅, the elements' potentials have shifted from the bulk's by amounts that differ by 0.28 eV, and their mean places its edges."]}, "run_times": ["structure search with the learned potential PET-MAD and D3 (193 atoms): 405 s on 16 vCPUs (AMD EPYC).", "r²SCAN+rVV10 potentials and edges of a bulk crystal in our DFT code, 2 runs (1 to 24 atoms): 6 to 9 s each on 16 vCPUs (AMD EPYC, Intel Xeon).", "HSE06 band edges of a bulk crystal in our DFT code (1 atoms): 5 s on 16 vCPUs (AMD EPYC).", "HSE06 band edges of a bulk crystal in our DFT code (24 atoms): 8 s on 60 vCPUs (AMD EPYC).", "r²SCAN+rVV10 relaxation of a slab in our DFT code, 3 runs (49 to 193 atoms): 71 to 537 s each on 16 vCPUs (Intel Xeon).", "r²SCAN+rVV10 single point of a slab in our DFT code (193 atoms): 301 s on 60 vCPUs (Intel Xeon).", "r²SCAN+rVV10 single point of a slab in our DFT code, 2 runs (49 to 144 atoms): 62 to 236 s each on 16 vCPUs (Intel Xeon)."]}